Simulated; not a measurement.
{"series": "Paramagnetic pairs with Hf on a site of In in crystalline InGaZnO₄, with Ga and Zn ordered in rows, at the charge 0", "what_changes": "its partner (a small v is a vacancy)", "about": "These values are gathered from the members' own records, and the series may have further members that aren't given here. A pair of members is compared in the methods that have both. The methods disagree on it if two put it in opposite orders, each by more than any stated margin, and it's otherwise too close to tell if one is within that margin. Signs are counted likewise. A percentage is null where the mean size is within the margin. Agreement between methods doesn't show that they're right.", "quantities": [{"quantity": "the principal hyperfine coupling of ⁶⁹Ga, for the shell and along the axis where it's largest in HSE06, in MHz", "methods_and_checks": ["These are calculated by DFT in VASP, in HSE06, a dielectric-dependent PBE0, r²SCAN and PBEsol, all at HSE06's static structure, with no spin–orbit coupling. Even in the hybrids, a small isotropic part can be off by tens of per cent or more for that reason, as each record's tests on radicals show. Each cell has one k-point. For the same spin density a coupling goes as 1/S. Against measured couplings, HSE06's median error in size was 7% for nuclei other than transition-metal guests' own, which passed our check, and 39% for those, which missed it: d³ and d⁵ ions were too small, and the d⁷ and d⁸ ions of Co, Ni and Cu too large."], "members": [{"member": "O_i, S = 1/2", "note": "on site 2 of In's 2 kinds (6 O at a mean 2.19 Å in the crystal); never the lowest charge", "HSE06": -2.23, "DD-PBE0": -2.15, "r²SCAN": -2.04, "PBEsol": -1.06}, {"member": "v_Zn, S = 1/2", "note": "on site 1 of In's 2 kinds (6 O at a mean 2.19 Å in the crystal); never the lowest charge", "HSE06": -100.0, "DD-PBE0": -99.6, "r²SCAN": -101.0, "PBEsol": -85.8}], "agreement": {"margin": 1.0, "all methods": {"on_each_member's_sign": {"agree": 2, "disagree": 0}, "on_each_pair's_order": {"agree": 1, "disagree": 0}}, "DD-PBE0 against HSE06": {"on_each_member's_sign": {"agree": 2, "disagree": 0}, "on_each_pair's_order": {"agree": 1, "disagree": 0}, "mean_difference": 0.24, "mean_absolute_difference_as_percent_of_the_mean_size": 0.5, "mean_absolute_difference_in_changes_between_members_as_percent_of_their_mean_size": 0.3}, "r²SCAN against HSE06": {"on_each_member's_sign": {"agree": 2, "disagree": 0}, "on_each_pair's_order": {"agree": 1, "disagree": 0}, "mean_difference": -0.405, "mean_absolute_difference_as_percent_of_the_mean_size": 1.2, "mean_absolute_difference_in_changes_between_members_as_percent_of_their_mean_size": 1.2}, "PBEsol against HSE06": {"on_each_member's_sign": {"agree": 2, "disagree": 0}, "on_each_pair's_order": {"agree": 1, "disagree": 0}, "mean_difference": 7.69, "mean_absolute_difference_as_percent_of_the_mean_size": 15.0, "mean_absolute_difference_in_changes_between_members_as_percent_of_their_mean_size": 13.3}}}, {"quantity": "the principal hyperfine coupling of ¹¹⁵In, for the shell and along the axis where it's largest in HSE06, in MHz", "methods_and_checks": ["These are calculated by DFT in VASP, in HSE06, a dielectric-dependent PBE0, r²SCAN and PBEsol, all at HSE06's static structure, with no spin–orbit coupling. Even in the hybrids, a small isotropic part can be off by tens of per cent or more for that reason, as each record's tests on radicals show. Each cell has one k-point. For the same spin density a coupling goes as 1/S. Against measured couplings, HSE06's median error in size was 7% for nuclei other than transition-metal guests' own, which passed our check, and 39% for those, which missed it: d³ and d⁵ ions were too small, and the d⁷ and d⁸ ions of Co, Ni and Cu too large."], "members": [{"member": "O_i, S = 1/2", "note": "on site 2 of In's 2 kinds (6 O at a mean 2.19 Å in the crystal); never the lowest charge", "HSE06": -96.6, "DD-PBE0": -94.9, "r²SCAN": -101.0, "PBEsol": -90.7}, {"member": "v_Zn, S = 1/2", "note": "on site 1 of In's 2 kinds (6 O at a mean 2.19 Å in the crystal); never the lowest charge", "HSE06": -9.08, "DD-PBE0": -8.67, "r²SCAN": -18.7, "PBEsol": -28.9}], "agreement": {"margin": 1.0, "all methods": {"on_each_member's_sign": {"agree": 2, "disagree": 0}, "on_each_pair's_order": {"agree": 1, "disagree": 0}}, "DD-PBE0 against HSE06": {"on_each_member's_sign": {"agree": 2, "disagree": 0}, "on_each_pair's_order": {"agree": 1, "disagree": 0}, "mean_difference": 1.05, "mean_absolute_difference_as_percent_of_the_mean_size": 2.0, "mean_absolute_difference_in_changes_between_members_as_percent_of_their_mean_size": 1.5}, "r²SCAN against HSE06": {"on_each_member's_sign": {"agree": 2, "disagree": 0}, "on_each_pair's_order": {"agree": 1, "disagree": 0}, "mean_difference": -7.01, "mean_absolute_difference_as_percent_of_the_mean_size": 13.3, "mean_absolute_difference_in_changes_between_members_as_percent_of_their_mean_size": 6.0}, "PBEsol against HSE06": {"on_each_member's_sign": {"agree": 2, "disagree": 0}, "on_each_pair's_order": {"agree": 1, "disagree": 0}, "mean_difference": -6.96, "mean_absolute_difference_as_percent_of_the_mean_size": 24.3, "mean_absolute_difference_in_changes_between_members_as_percent_of_their_mean_size": 29.4}}}, {"quantity": "the principal hyperfine coupling of ¹⁷O, for the shell and along the axis where it's largest in HSE06, in MHz", "methods_and_checks": ["These are calculated by DFT in VASP, in HSE06, a dielectric-dependent PBE0, r²SCAN and PBEsol, all at HSE06's static structure, with no spin–orbit coupling. Even in the hybrids, a small isotropic part can be off by tens of per cent or more for that reason, as each record's tests on radicals show. Each cell has one k-point. For the same spin density a coupling goes as 1/S. Against measured couplings, HSE06's median error in size was 7% for nuclei other than transition-metal guests' own, which passed our check, and 39% for those, which missed it: d³ and d⁵ ions were too small, and the d⁷ and d⁸ ions of Co, Ni and Cu too large."], "members": [{"member": "O_i, S = 1/2", "note": "on site 2 of In's 2 kinds (6 O at a mean 2.19 Å in the crystal); never the lowest charge", "HSE06": -228.0, "DD-PBE0": -228.0, "r²SCAN": -249.0, "PBEsol": -195.0}, {"member": "v_Zn, S = 1/2", "note": "on site 1 of In's 2 kinds (6 O at a mean 2.19 Å in the crystal); never the lowest charge", "HSE06": -303.0, "DD-PBE0": -303.0, "r²SCAN": -325.0, "PBEsol": -187.0}], "agreement": {"margin": 1.0, "all methods": {"on_each_member's_sign": {"agree": 2, "disagree": 0}, "on_each_pair's_order": {"agree": 0, "disagree": 1}}, "DD-PBE0 against HSE06": {"on_each_member's_sign": {"agree": 2, "disagree": 0}, "on_each_pair's_order": {"agree": 1, "disagree": 0}, "mean_difference": 0.0, "mean_absolute_difference_as_percent_of_the_mean_size": 0.0, "mean_absolute_difference_in_changes_between_members_as_percent_of_their_mean_size": 0.0}, "r²SCAN against HSE06": {"on_each_member's_sign": {"agree": 2, "disagree": 0}, "on_each_pair's_order": {"agree": 1, "disagree": 0}, "mean_difference": -21.5, "mean_absolute_difference_as_percent_of_the_mean_size": 8.1, "mean_absolute_difference_in_changes_between_members_as_percent_of_their_mean_size": 1.3}, "PBEsol against HSE06": {"on_each_member's_sign": {"agree": 2, "disagree": 0}, "on_each_pair's_order": {"agree": 0, "disagree": 1}, "mean_difference": 74.5, "mean_absolute_difference_as_percent_of_the_mean_size": 28.1, "mean_absolute_difference_in_changes_between_members_as_percent_of_their_mean_size": 110.7}}}, {"quantity": "the principal hyperfine coupling of ⁶⁷Zn, for the shell and along the axis where it's largest in HSE06, in MHz", "methods_and_checks": ["These are calculated by DFT in VASP, in HSE06, a dielectric-dependent PBE0, r²SCAN and PBEsol, all at HSE06's static structure, with no spin–orbit coupling. Even in the hybrids, a small isotropic part can be off by tens of per cent or more for that reason, as each record's tests on radicals show. Each cell has one k-point. For the same spin density a coupling goes as 1/S. Against measured couplings, HSE06's median error in size was 7% for nuclei other than transition-metal guests' own, which passed our check, and 39% for those, which missed it: d³ and d⁵ ions were too small, and the d⁷ and d⁸ ions of Co, Ni and Cu too large."], "members": [{"member": "O_i, S = 1/2", "note": "on site 2 of In's 2 kinds (6 O at a mean 2.19 Å in the crystal); never the lowest charge", "HSE06": -24.3, "DD-PBE0": -24.3, "r²SCAN": -22.6, "PBEsol": -18.3}, {"member": "v_Zn, S = 1/2", "note": "on site 1 of In's 2 kinds (6 O at a mean 2.19 Å in the crystal); never the lowest charge", "HSE06": -17.9, "DD-PBE0": -17.8, "r²SCAN": -19.5, "PBEsol": -17.4}], "agreement": {"margin": 1.0, "all methods": {"on_each_member's_sign": {"agree": 2, "disagree": 0}, "on_each_pair's_order": {"agree": 0, "disagree": 0, "too_close_to_tell": 1}}, "DD-PBE0 against HSE06": {"on_each_member's_sign": {"agree": 2, "disagree": 0}, "on_each_pair's_order": {"agree": 1, "disagree": 0}, "mean_difference": 0.05, "mean_absolute_difference_as_percent_of_the_mean_size": 0.2, "mean_absolute_difference_in_changes_between_members_as_percent_of_their_mean_size": 1.6}, "r²SCAN against HSE06": {"on_each_member's_sign": {"agree": 2, "disagree": 0}, "on_each_pair's_order": {"agree": 1, "disagree": 0}, "mean_difference": 0.05, "mean_absolute_difference_as_percent_of_the_mean_size": 7.8, "mean_absolute_difference_in_changes_between_members_as_percent_of_their_mean_size": 51.6}, "PBEsol against HSE06": {"on_each_member's_sign": {"agree": 2, "disagree": 0}, "on_each_pair's_order": {"agree": 0, "disagree": 0, "too_close_to_tell": 1}, "mean_difference": 3.25, "mean_absolute_difference_as_percent_of_the_mean_size": 15.4, "mean_absolute_difference_in_changes_between_members_as_percent_of_their_mean_size": 85.9}}}]}